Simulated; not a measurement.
{"material": "Fm-3m LaSb(100) on Fm-3m ZrO₂(111)", "family": "metals on semiconductors and insulators", "design": {"substrate": "ZrO2 Fm-3m", "film": "LaSb", "fit": 1}, "method": "One abrupt interface between two stoichiometric slabs in vacuum, at 0 K, with the film strained to the substrate. Indices are on the axes of each space group's standard setting. Each crystal was relaxed beforehand in r²SCAN+rVV10 in VASP. The learned potential PET-MAD ranked its faces and endings, and with D3 chose the arrangement, and but for magnetic metals and some other magnets set the film's thinning and inner displacements and each slab's far face, which DFT holds as they are. r²SCAN+rVV10 in our DFT code (PAW, 480 eV, dipole correction) relaxed up to 6 Å on each side of the interface, and the same atoms of each slab alone, for up to three pairs of endings. The values are those of the pair with the highest work of separation less the cost of its two cuts, which is the potential's less what the bare slabs gain in DFT. Band edges are those of the unstrained bulk crystals in HSE06, plus any spin–orbit shift from r²SCAN in VASP, lined up by the atoms' potentials in each slab's middle, and followed to the interface along any field there.", "check_against_measurements": {"summary": "The barriers were compared with published measurements on 249 pairs, whatever face was measured and with a pair's two barriers related by its measured gap, and were 0.45 eV off for electrons and 0.53 for holes (root mean square), with the largest misses on wide gaps. Their differences between two substrates under one metal beat predicting none, though for electrons only narrowly without the gaps of over 5 eV, but those between two metals on one substrate didn't: they were 0.44 eV off against 0.38, though 70% of those measured at 0.2 eV or more had the right sign. The works were compared with those of 62 pairs, mostly from liquid drops on ceramics or glass and then raised by 28% (the median by which the solid metals' calculated surface energies exceed their liquids' measured surface tensions), and were 0.76 J/m² too high on average, most of all on nitrides, SiC and diamond, and their differences were worse than predicting none (1.04 against 0.54 J/m²). The dipole is unchecked. Where two metals' barriers were calculated to differ by 0.65 eV or more, the measured difference was typically a third of that, so a ranking of metals is the calculation's, and may not hold in real contacts. The 25 electron barriers that were calculated at 0.6 eV or less, with 1.5 eV or more for holes, were 0.5 eV too low on average. About a fifth of the library was added after this comparison: most of its magnets, ordered alloys and semimetals, every crystal of over 24 atoms, and those with Pr, Nd or a noble gas. Eleven electron barriers with those metals, seven of them Cr's, were then 0.77 eV off, or 0.43 without Cr on BN, which was 2.2 eV too low. Three more were stopped unfinished.", "properties": {"electron barrier": {"bar": "missed, with an error in a change of substrate of 0.63 eV, against a bar of 0.40 and 1.31 for predicting no change", "least_change_taken_as_resolved": "0.65 eV"}, "hole barrier": {"bar": "missed, with an error in a change of substrate of 0.80 eV, against a bar of 0.40 and 1.71 for predicting no change", "least_change_taken_as_resolved": "0.8 eV"}}, "failed": {"a barrier's change between two metals on one substrate": "an error of 0.44 eV, against a bar of 0.40 and 0.38 for predicting no change", "work of separation": "an error in a change of 1.04 J/m², against a bar of 0.45 and 0.54 for predicting no change"}}, "known_limit": "Against measurements of liquid metals on crystals with a gap, this method's works of separation did worse than predicting no change. They are those of ideal, clean faces, and can be many times the measured ones, above all on diamond, SiC and nitrides. Our DFT code often warns that a k-mesh, which is shifted off Γ, lacks the crystal's symmetry. For 107 bulk crystals with that warning, the HSE06 gaps were within 0.1 eV of VASP's. Its effect on the slabs is untested.", "warnings": ["Nothing tests how far the two crystals would react in time, or whether this interface could be grown. Other faces, endings or oxygen contents can give very different values."], "caution": "Some of these results are doubtful; see the notes after them.", "substrate": {"formula": "ZrO2", "space_group": "Fm-3m", "lattice_lengths_A": [5.081, 5.081, 5.081], "face": "(111)", "cells_in_the_ending": 1, "outer_planes_before_relaxing": "O, Zr at 0.7 Å, O at 1.5 Å, O at 2.9 Å", "on_the_relaxed_bare_face": "each element's outermost atom lies at a depth of 0.0 Å for O and 0.8 Å for Zr", "hse06_gap_eV": 5.0, "r2scan_rvv10_gap_without_spin_orbit_coupling_eV": 3.89, "spin_orbit_coupling_included": true, "bare_ionisation_energy_eV": 7.88, "bare_electron_affinity_eV": 2.89}, "film": {"formula": "LaSb", "space_group": "Fm-3m", "lattice_lengths_A": [6.539, 6.539, 6.539], "face": "(100)", "cells_in_the_ending": 1, "outer_planes_before_relaxing": "LaSb, LaSb at 3.3 Å", "on_the_relaxed_bare_face": "each element's outermost atom lies at a depth of 0.0 Å for Sb and 0.1 Å for La", "note": "The lattice lengths are the unstrained crystal's, and the bare levels the strained film's.", "bare_work_function_eV": 3.76}, "fit": "5 cells of LaSb(100) on 9 of ZrO₂(111), with [001] along [1-21], in 100.6 Å² and 229 atoms; the film is strained by −1.1% and −4.8% in the plane and +0.7% along its normal", "values": {"electron_barrier_eV": 0.88, "hole_barrier_eV": 4.11, "work_of_separation_J_per_m2": 0.82, "shortest_distance_across_A": 2.39, "interface_dipole_eV": -0.01}, "standard_errors": {"electron_barrier_eV": 0.06, "hole_barrier_eV": 0.06, "interface_dipole_eV": 0.06}, "definitions": {"electron_barrier_eV": "The substrate's conduction edge less the Fermi level.", "hole_barrier_eV": "The Fermi level less the substrate's valence edge.", "work_of_separation_J_per_m2": "The energy to part the interface into two relaxed slabs, with the film still strained.", "shortest_distance_across_A": "The shortest distance between an atom of the substrate and one of the film.", "interface_dipole_eV": "How far joining raises the film's levels against the substrate's, from where a common vacuum level puts them.", "standard_errors": "Rough allowances for tied endings, a field in a slab, charge in r²SCAN's bands or a semimetal's gap on the k-mesh. They aren't statistical, and leave out the method's own error."}, "search": ["the learned potential PET-MAD, with D3's dispersion, relaxed 32 placings, and has a work of separation of 1.08 J/m² for this one", "ZrO₂ ends, before relaxing and in one cell of its face, in O, Zr at 0.7 Å, O at 1.5 Å, O at 2.9 Å", "LaSb ends, before relaxing and in one cell of its face, in LaSb, LaSb at 3.3 Å"], "other_endings": [], "bonding": "shortest distance across 2.39 Å (La–O, the film's atom first); contacts within 1.17 times their covalent radii and 0.7 Å of both atoms' shortest: La–O 6.0 per nm² at 2.39–2.69 Å, Sb–Zr 3.0 per nm² at 3.08–3.53 Å", "structure": {"cell_A": [[0.0, 6.223, 0.0], [-16.167, -3.111, 0.0], [0.0, 0.0, 46.08]], "symbols": "O Zr O O Zr O O Zr O O Zr O O Zr O O Zr O O Zr O O Zr O O Zr O O Zr O O Zr O O Zr O O Zr O O Zr O O Zr O O Zr O O Zr O O Zr O O Zr O O Zr O O Zr O O Zr O O Zr O O Zr O O Zr O O Zr O O Zr O O Zr O O Zr O O Zr O O Zr O O Zr O O Zr O O Zr O O Zr O O Zr O O Zr O O Zr O O Zr O O Zr O O Zr O O Zr O O Zr O O Zr O O Zr O O Zr O O Zr O O Zr O O Zr O O Zr O O Zr O O Zr O O Zr O O Zr O O Zr O O Zr O O Zr O O Zr O O Zr O O Zr O O Zr O O Zr O O Zr O La Sb La Sb La Sb La Sb La Sb La Sb La Sb La Sb La Sb La Sb La Sb La Sb La Sb La Sb La Sb La Sb La Sb La Sb La Sb La Sb", "substrate_atoms": 189, "positions_from_the_learned_potential_A": [[-14.37, 2.07, 7.12], [-14.37, -0.01, 7.92], [-12.57, 1.04, 8.66], [-14.37, -0.0, 10.07], [-12.58, 1.03, 10.81], [-14.37, 2.07, 11.54], [-12.57, 1.04, 13.01], [-14.37, 2.07, 13.74], [-14.37, -0.0, 14.48], [-14.37, 2.07, 15.94], [-14.37, -0.0, 16.68], [-12.57, 1.04, 17.41], [-14.37, -0.0, 18.88], [-12.57, 1.04, 19.61], [-14.37, 2.07, 20.34], [-12.54, 1.07, 21.81], [-14.32, 2.07, 22.49], [-14.19, 0.08, 23.46], [-14.21, 1.99, 25.4], [-14.58, -0.1, 25.63], [-11.82, 1.21, 26.67], [-10.77, 2.07, 7.12], [-10.78, -0.01, 7.92], [-8.98, 1.04, 8.66], [-10.78, -0.0, 10.07], [-8.99, 1.03, 10.81], [-10.78, 2.07, 11.54], [-8.98, 1.04, 13.01], [-10.78, 2.07, 13.74], [-10.78, 0.0, 14.48], [-10.78, 2.07, 15.94], [-10.78, 0.0, 16.68], [-8.98, 1.04, 17.41], [-10.78, 0.0, 18.88], [-8.98, 1.04, 19.61], [-10.78, 2.07, 20.34], [-9.09, 0.93, 21.88], [-10.76, 2.04, 22.56], [-11.01, 0.01, 23.53], [-10.79, 2.45, 24.64], [-10.66, -0.14, 25.58], [-8.95, 1.06, 25.9], [-12.57, -1.04, 7.12], [-12.58, 3.1, 7.92], [-10.78, 4.15, 8.66], [-12.57, 3.11, 10.07], [-10.78, 4.15, 10.81], [-12.57, -1.04, 11.54], [-10.78, 4.15, 13.01], [-12.57, -1.04, 13.74], [-12.57, 3.11, 14.48], [-12.57, -1.04, 15.94], [-12.57, 3.11, 16.68], [-10.78, 4.15, 17.41], [-12.57, 3.11, 18.88], [-10.78, 4.15, 19.61], [-12.57, -1.04, 20.34], [-10.78, 4.14, 21.93], [-12.62, -1.04, 22.51], [-12.79, 3.2, 23.44], [-12.71, -1.13, 25.45], [-12.43, 3.01, 25.66], [-10.23, -1.96, 26.5], [-7.18, 2.07, 7.12], [-7.19, -0.01, 7.92], [-5.39, 1.04, 8.66], [-7.18, -0.0, 10.07], [-5.39, 1.03, 10.81], [-7.18, 2.07, 11.54], [-5.39, 1.04, 13.01], [-7.19, 2.07, 13.74], [-7.19, 0.0, 14.48], [-7.19, 2.07, 15.94], [-7.19, -0.0, 16.68], [-5.39, 1.04, 17.41], [-7.19, -0.0, 18.88], [-5.39, 1.04, 19.61], [-7.19, 2.07, 20.34], [-5.39, 0.97, 21.73], [-7.08, 2.1, 22.5], [-7.04, 0.16, 23.4], [-6.9, 2.26, 24.92], [-7.17, 0.06, 25.46], [-5.4, 0.79, 26.56], [-8.98, -1.04, 7.12], [-8.98, 3.1, 7.92], [-7.18, 4.15, 8.66], [-8.98, 3.11, 10.07], [-7.19, 4.15, 10.81], [-8.98, -1.04, 11.54], [-7.19, 4.15, 13.01], [-8.98, -1.04, 13.74], [-8.98, 3.11, 14.48], [-8.98, -1.04, 15.94], [-8.98, 3.11, 16.68], [-7.19, 4.15, 17.41], [-8.98, 3.11, 18.88], [-7.19, 4.15, 19.61], [-8.98, -1.04, 20.34], [-7.23, 4.28, 21.85], [-8.98, -1.06, 22.49], [-8.85, 2.98, 23.23], [-8.88, -1.07, 24.55], [-8.85, 3.13, 25.3], [-7.41, 4.33, 26.48], [-3.59, 2.07, 7.12], [-3.59, -0.01, 7.92], [-1.79, 1.04, 8.66], [-3.59, -0.0, 10.07], [-1.8, 1.03, 10.81], [-3.59, 2.07, 11.54], [-1.8, 1.04, 13.01], [-3.59, 2.07, 13.74], [-3.59, 0.0, 14.48], [-3.59, 2.07, 15.94], [-3.59, 0.0, 16.68], [-1.8, 1.04, 17.41], [-3.59, 0.0, 18.88], [-1.8, 1.04, 19.61], [-3.59, 2.07, 20.34], [-1.7, 0.94, 21.88], [-3.7, 2.1, 22.5], [-3.73, 0.16, 23.39], [-3.87, 2.24, 24.91], [-3.61, 0.06, 25.46], [-1.84, 1.05, 25.95], [-5.39, 5.19, 7.12], [-5.39, 3.1, 7.92], [-3.59, 4.15, 8.66], [-5.39, 3.11, 10.07], [-3.6, 4.15, 10.81], [-5.39, 5.18, 11.54], [-3.59, 4.15, 13.01], [-5.39, 5.19, 13.74], [-5.39, 3.11, 14.48], [-5.39, 5.19, 15.94], [-5.39, 3.11, 16.68], [-3.59, 4.15, 17.41], [-5.39, 3.11, 18.88], [-3.59, 4.15, 19.61], [-5.39, 5.19, 20.34], [-3.54, 4.27, 21.85], [-5.38, -1.02, 22.51], [-5.39, 3.12, 22.94], [-5.36, 4.99, 24.85], [-5.38, 3.28, 26.0], [-3.33, 4.28, 26.52], [-16.16, -1.04, 7.12], [-0.0, 6.21, 7.92], [-14.37, -2.08, 8.66], [-16.17, 3.11, 10.07], [-14.37, -2.08, 10.81], [-16.17, -1.04, 11.54], [-14.37, -2.07, 13.01], [0.0, 2.07, 13.74], [-0.0, 0.0, 14.48], [0.0, 2.07, 15.94], [-0.0, 0.0, 16.68], [-14.37, -2.07, 17.41], [-0.0, 0.0, 18.88], [-14.37, -2.07, 19.61], [0.0, 2.07, 20.34], [-14.41, -2.03, 21.81], [-0.02, 2.03, 22.52], [-15.96, 3.04, 23.48], [-16.16, -0.86, 24.63], [-0.11, 6.11, 25.52], [-15.11, -1.93, 26.67], [-1.79, 5.19, 7.12], [-1.8, 3.1, 7.92], [-16.16, 1.04, 8.66], [-1.8, 3.11, 10.07], [-0.0, 4.15, 10.81], [-1.8, 5.18, 11.54], [-0.0, 4.15, 13.01], [-1.8, 5.19, 13.74], [-1.8, 3.11, 14.48], [-1.8, 5.19, 15.94], [-1.8, 3.11, 16.68], [-0.0, 4.15, 17.41], [-1.8, 3.11, 18.88], [0.0, 4.15, 19.61], [-1.8, 5.19, 20.34], [-16.16, 1.0, 21.91], [-1.79, 5.16, 22.5], [-1.91, 2.99, 23.24], [-1.93, 5.15, 24.57], [-1.91, 3.11, 25.3], [-0.39, 4.18, 26.33], [-8.68, 0.92, 38.77], [-8.68, 4.03, 38.96], [-8.68, 4.02, 35.62], [-8.68, 0.91, 35.59], [-8.68, 0.93, 32.3], [-8.67, 4.04, 32.34], [-8.71, 4.15, 28.66], [-8.64, 0.99, 29.1], [-15.14, 0.92, 38.77], [-15.14, -2.19, 38.96], [-15.14, -2.2, 35.62], [-15.15, 0.91, 35.59], [-15.15, 0.93, 32.32], [-15.15, -2.18, 32.41], [-15.13, -2.13, 29.0], [-15.08, 0.95, 29.13], [-11.91, -2.19, 38.77], [-11.91, 0.92, 38.96], [-11.91, 0.91, 35.62], [-11.91, -2.2, 35.59], [-11.9, -2.18, 32.32], [-11.91, 0.93, 32.4], [-11.92, 0.99, 29.0], [-11.99, -2.16, 29.12], [-5.44, 4.03, 38.77], [-5.44, 0.92, 38.96], [-5.44, 0.91, 35.62], [-5.45, 4.02, 35.59], [-5.44, 4.0, 32.28], [-5.44, 0.89, 32.38], [-5.43, 0.83, 28.98], [-5.44, 3.9, 29.05], [-2.21, 0.92, 38.77], [-2.21, 4.03, 38.96], [-2.21, 4.02, 35.62], [-2.21, 0.91, 35.59], [-2.21, 0.92, 32.31], [-2.22, 4.04, 32.33], [-2.2, 4.11, 28.73], [-2.24, 0.97, 29.11]], "relaxed_positions_A": [[-14.37, 2.07, 7.12], [-14.37, -0.01, 7.92], [-12.57, 1.04, 8.66], [-14.37, -0.0, 10.07], [-12.58, 1.03, 10.81], [-14.37, 2.07, 11.54], [-12.57, 1.04, 13.01], [-14.37, 2.07, 13.74], [-14.37, 0.0, 14.48], [-14.37, 2.07, 15.94], [-14.37, 0.0, 16.68], [-12.57, 1.04, 17.41], [-14.37, 0.0, 18.88], [-12.57, 1.04, 19.61], [-14.37, 2.07, 20.34], [-12.55, 1.0, 21.76], [-14.29, 2.05, 22.52], [-14.24, 0.09, 23.42], [-14.13, 2.02, 25.23], [-14.57, -0.1, 25.61], [-11.87, 1.12, 26.66], [-10.77, 2.07, 7.12], [-10.78, -0.01, 7.92], [-8.98, 1.04, 8.66], [-10.78, -0.0, 10.07], [-8.99, 1.03, 10.81], [-10.78, 2.07, 11.54], [-8.98, 1.04, 13.01], [-10.78, 2.07, 13.74], [-10.78, 0.0, 14.48], [-10.78, 2.07, 15.94], [-10.78, 0.0, 16.68], [-8.98, 1.04, 17.41], [-10.78, 0.0, 18.88], [-8.98, 1.04, 19.61], [-10.78, 2.07, 20.34], [-9.04, 0.95, 21.82], [-10.82, 2.11, 22.64], [-10.97, 0.11, 23.52], [-10.87, 2.61, 24.71], [-10.67, -0.18, 25.6], [-8.98, 1.05, 25.75], [-12.57, -1.04, 7.12], [-12.58, 3.1, 7.92], [-10.78, 4.15, 8.66], [-12.57, 3.11, 10.07], [-10.78, 4.15, 10.81], [-12.57, -1.04, 11.54], [-10.78, 4.15, 13.01], [-12.57, -1.04, 13.74], [-12.57, 3.11, 14.48], [-12.57, -1.04, 15.94], [-12.57, 3.11, 16.68], [-10.78, 4.15, 17.41], [-12.57, 3.11, 18.88], [-10.78, 4.15, 19.61], [-12.57, -1.04, 20.34], [-10.75, 4.23, 21.9], [-12.59, -1.03, 22.57], [-12.68, 3.13, 23.14], [-12.65, -1.18, 25.21], [-12.47, 3.03, 25.9], [-10.17, -1.93, 26.56], [-7.18, 2.07, 7.12], [-7.19, -0.01, 7.92], [-5.39, 1.04, 8.66], [-7.18, -0.0, 10.07], [-5.39, 1.03, 10.81], [-7.18, 2.07, 11.54], [-5.39, 1.04, 13.01], [-7.19, 2.07, 13.74], [-7.19, 0.0, 14.48], [-7.19, 2.07, 15.94], [-7.19, 0.0, 16.68], [-5.39, 1.04, 17.41], [-7.19, 0.0, 18.88], [-5.39, 1.04, 19.61], [-7.19, 2.07, 20.34], [-5.39, 0.96, 21.73], [-7.12, 2.09, 22.55], [-7.06, 0.14, 23.41], [-6.91, 2.3, 24.87], [-7.17, 0.04, 25.5], [-5.41, 0.83, 26.51], [-8.98, -1.04, 7.12], [-8.98, 3.1, 7.92], [-7.18, 4.15, 8.66], [-8.98, 3.11, 10.07], [-7.19, 4.15, 10.81], [-8.98, -1.04, 11.54], [-7.19, 4.15, 13.01], [-8.98, -1.04, 13.74], [-8.98, 3.11, 14.48], [-8.98, -1.04, 15.94], [-8.98, 3.11, 16.68], [-7.19, 4.15, 17.41], [-8.98, 3.11, 18.88], [-7.19, 4.15, 19.61], [-8.98, -1.04, 20.34], [-7.24, 4.28, 21.84], [-8.97, -1.0, 22.51], [-8.9, 2.94, 23.23], [-8.92, -1.13, 24.54], [-8.87, 3.14, 25.33], [-7.36, 4.35, 26.44], [-3.59, 2.07, 7.12], [-3.59, -0.01, 7.92], [-1.79, 1.04, 8.66], [-3.59, -0.0, 10.07], [-1.8, 1.03, 10.81], [-3.59, 2.07, 11.54], [-1.8, 1.04, 13.01], [-3.59, 2.07, 13.74], [-3.59, 0.0, 14.48], [-3.59, 2.07, 15.94], [-3.59, 0.0, 16.68], [-1.8, 1.04, 17.41], [-3.59, 0.0, 18.88], [-1.8, 1.04, 19.61], [-3.59, 2.07, 20.34], [-1.7, 0.95, 21.84], [-3.69, 2.09, 22.56], [-3.7, 0.15, 23.38], [-3.86, 2.26, 24.86], [-3.59, 0.03, 25.49], [-1.81, 1.03, 25.88], [-5.39, 5.19, 7.12], [-5.39, 3.1, 7.92], [-3.59, 4.15, 8.66], [-5.39, 3.11, 10.07], [-3.6, 4.15, 10.81], [-5.39, 5.18, 11.54], [-3.59, 4.15, 13.01], [-5.39, 5.19, 13.74], [-5.39, 3.11, 14.48], [-5.39, 5.19, 15.94], [-5.39, 3.11, 16.68], [-3.59, 4.15, 17.41], [-5.39, 3.11, 18.88], [-3.59, 4.15, 19.61], [-5.39, 5.19, 20.34], [-3.53, 4.27, 21.84], [-5.38, -1.03, 22.56], [-5.39, 3.12, 22.91], [-5.33, 4.98, 24.82], [-5.39, 3.25, 25.98], [-3.3, 4.26, 26.5], [-16.16, -1.04, 7.12], [-0.0, 6.21, 7.92], [-14.37, -2.08, 8.66], [-16.17, 3.11, 10.07], [-14.37, -2.08, 10.81], [-16.17, -1.04, 11.54], [-14.37, -2.07, 13.01], [0.0, 2.07, 13.74], [0.0, 0.0, 14.48], [0.0, 2.07, 15.94], [0.0, 0.0, 16.68], [-14.37, -2.07, 17.41], [0.0, 0.0, 18.88], [-14.37, -2.07, 19.61], [0.0, 2.07, 20.34], [-14.43, -2.0, 21.8], [0.0, 2.05, 22.53], [-16.0, 2.99, 23.42], [-16.11, -0.99, 24.63], [-0.05, 6.15, 25.47], [-14.94, -1.98, 26.61], [-1.79, 5.19, 7.12], [-1.8, 3.1, 7.92], [-16.16, 1.04, 8.66], [-1.8, 3.11, 10.07], [-0.0, 4.15, 10.81], [-1.8, 5.18, 11.54], [0.0, 4.15, 13.01], [-1.8, 5.19, 13.74], [-1.8, 3.11, 14.48], [-1.8, 5.19, 15.94], [-1.8, 3.11, 16.68], [0.0, 4.15, 17.41], [-1.8, 3.11, 18.88], [0.0, 4.15, 19.61], [-1.8, 5.19, 20.34], [-16.18, 0.99, 21.85], [-1.78, 5.17, 22.52], [-1.87, 2.99, 23.25], [-1.94, 5.13, 24.57], [-1.89, 3.1, 25.31], [-0.23, 4.15, 26.12], [-8.7, 0.92, 38.71], [-8.7, 4.03, 38.89], [-8.7, 4.02, 35.56], [-8.7, 0.91, 35.53], [-8.69, 0.92, 32.23], [-8.71, 4.04, 32.18], [-8.73, 4.16, 28.74], [-8.65, 1.02, 28.89], [-15.17, 0.92, 38.71], [-15.17, -2.19, 38.89], [-15.17, -2.2, 35.56], [-15.17, 0.91, 35.53], [-15.17, 0.92, 32.25], [-15.18, -2.19, 32.31], [-15.18, -2.1, 29.02], [-15.11, 0.98, 28.93], [-11.93, -2.2, 38.71], [-11.93, 0.92, 38.89], [-11.93, 0.91, 35.56], [-11.93, -2.2, 35.53], [-11.93, -2.2, 32.25], [-11.92, 0.91, 32.31], [-11.94, 0.95, 29.05], [-12.04, -2.2, 28.94], [-5.47, 4.03, 38.71], [-5.47, 0.92, 38.89], [-5.47, 0.91, 35.56], [-5.47, 4.02, 35.53], [-5.47, 3.99, 32.26], [-5.47, 0.88, 32.28], [-5.46, 0.84, 29.0], [-5.48, 3.9, 28.99], [-2.23, 0.92, 38.71], [-2.23, 4.03, 38.89], [-2.23, 4.02, 35.56], [-2.23, 0.91, 35.53], [-2.24, 0.92, 32.25], [-2.24, 4.03, 32.21], [-2.27, 4.12, 28.87], [-2.27, 0.99, 28.93]], "largest_force_eV_per_A": 0.05}, "notes_on_the_results": {"warnings": ["LaSb has few states at its Fermi level, which its faces, strain or doping can therefore move, and it's calculated without spin–orbit coupling. On this k-mesh its slab shows a gap of 0.12 eV, within which that level is unsure, and the standard errors allow half of it."]}, "run_times": ["structure search with the learned potential PET-MAD and D3 (229 atoms): 578 s on 16 vCPUs (AMD EPYC).", "r²SCAN+rVV10 potentials and edges of a bulk crystal in our DFT code (3 atoms): 3 s on 16 vCPUs (AMD EPYC).", "HSE06 band edges of a bulk crystal in our DFT code (3 atoms): 7 s on 16 vCPUs (Intel Xeon).", "r²SCAN+rVV10 relaxation of a slab in our DFT code, 3 runs (40 to 229 atoms): 71 to 2,262 s each on 16 vCPUs (AMD EPYC, Intel Xeon).", "r²SCAN+rVV10 single point of a slab in our DFT code, 2 runs (189 to 229 atoms): 398 to 527 s each on 60 vCPUs (Intel Xeon).", "r²SCAN+rVV10 single point of a slab in our DFT code (40 atoms): 124 s on 16 vCPUs (Intel Xeon)."]}